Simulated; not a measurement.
{"series": "Diffusion of H along grain boundaries of W (bcc)", "what_changes": "the boundary", "about": "These values are gathered from the members' own records, and the series may have further members that aren't given here. A pair of members is compared in the methods that have both. The methods disagree on it if two put it in opposite orders, each by more than any stated margin, and it's otherwise too close to tell if one is within that margin. Signs are counted likewise. A percentage is null where the mean size is within the margin. Agreement between methods doesn't show that they're right.", "quantities": [{"quantity": "activation energy in the easiest direction, in eV", "methods_and_checks": ["r²SCAN forms and saddles in the DFT code, from a learned potential's search, with the other methods as single points on those structures, scaled to their own lattices. They're at 0 K, with one defect in a small periodic cell. Each activation energy counts from the lowest state in its own cell, so a boundary that binds the mover can have a higher one than the crystal and still carry more. H, B, C, N and O were made to travel only as interstitials. This sort missed its lab check, of activation energies in metals. Differences between guests in one metal were off by 0.41 eV, or 148% of their measured size. Differences between metals' self-diffusion were off by 0.50 eV, or 54% of their measured size. Most guests' measurements are of the triple product, which includes segregation, and were compared with the route's top over the guest in the perfect crystal. The median of three of our higher-energy boundaries stood for a polycrystal. Each was taken in its easiest direction, though a real polycrystal needs the harder ones too."], "members": [{"member": "Σ3 (112)[1-10] symmetric tilt boundary", "r²SCAN": 0.53, "PBEsol": 0.55, "RPBE": 0.49}, {"member": "Σ3 (110) twist boundary", "r²SCAN": 0.48, "PBEsol": 0.5, "RPBE": 0.45}, {"member": "Σ5 (310)[001] symmetric tilt boundary", "r²SCAN": 0.36, "PBEsol": 0.41, "RPBE": 0.35}, {"member": "Σ13 (510)[001] symmetric tilt boundary", "r²SCAN": 0.2, "PBEsol": 0.29, "RPBE": 0.21}, {"member": "Σ7 (321)[-111] symmetric tilt boundary", "r²SCAN": 0.19, "PBEsol": 0.2, "RPBE": 0.18}, {"member": "Σ13 (431)[-111] symmetric tilt boundary", "r²SCAN": 0.29, "PBEsol": 0.29, "RPBE": 0.26}, {"member": "Σ11 (332)[1-10] symmetric tilt boundary", "r²SCAN": 0.32, "PBEsol": 0.3, "RPBE": 0.29}, {"member": "Σ3 (111)[1-10] symmetric tilt boundary", "r²SCAN": 0.68, "PBEsol": 0.81, "RPBE": 0.65}, {"member": "Σ11 (113)[1-10] symmetric tilt boundary", "r²SCAN": 0.29, "PBEsol": 0.29, "RPBE": 0.29}, {"member": "Σ9 (114)[1-10] symmetric tilt boundary", "r²SCAN": 0.24, "PBEsol": 0.28, "RPBE": 0.23}, {"member": "Σ19 (116)[1-10] symmetric tilt boundary", "r²SCAN": 0.23, "PBEsol": 0.16, "RPBE": 0.18}, {"member": "Σ17 (530)[001] symmetric tilt boundary", "r²SCAN": 0.19, "PBEsol": 0.25, "RPBE": 0.19}, {"member": "Σ5 (210)[001] symmetric tilt boundary", "r²SCAN": 0.21, "PBEsol": 0.21, "RPBE": 0.19}, {"member": "Σ9 (221)[1-10] symmetric tilt boundary", "r²SCAN": 0.45, "PBEsol": 0.45, "RPBE": 0.39}, {"member": "Σ5 (001) twist boundary", "r²SCAN": 0.4, "PBEsol": 0.5, "RPBE": 0.39}], "agreement": {"margin": 0.05, "all methods": {"on_each_member's_sign": {"agree": 15, "disagree": 0}, "on_each_pair's_order": {"agree": 70, "disagree": 0, "too_close_to_tell": 35}}, "PBEsol against r²SCAN": {"on_each_member's_sign": {"agree": 15, "disagree": 0}, "on_each_pair's_order": {"agree": 70, "disagree": 0, "too_close_to_tell": 35}, "mean_difference": 0.0287, "mean_absolute_difference_as_percent_of_the_mean_size": 12.1, "mean_absolute_difference_in_changes_between_members_as_percent_of_their_mean_size": 35.4}, "RPBE against r²SCAN": {"on_each_member's_sign": {"agree": 15, "disagree": 0}, "on_each_pair's_order": {"agree": 78, "disagree": 0, "too_close_to_tell": 27}, "mean_difference": -0.0213, "mean_absolute_difference_as_percent_of_the_mean_size": 6.7, "mean_absolute_difference_in_changes_between_members_as_percent_of_their_mean_size": 13.8}}}, {"quantity": "segregation energy of the lowest state, in eV (negative where it's bound)", "methods_and_checks": ["r²SCAN forms and saddles in the DFT code, from a learned potential's search, with the other methods as single points on those structures, scaled to their own lattices. They're at 0 K, with one defect in a small periodic cell. Each activation energy counts from the lowest state in its own cell, so a boundary that binds the mover can have a higher one than the crystal and still carry more. H, B, C, N and O were made to travel only as interstitials. This sort missed its lab check, of activation energies in metals. Differences between guests in one metal were off by 0.41 eV, or 148% of their measured size. Differences between metals' self-diffusion were off by 0.50 eV, or 54% of their measured size. Most guests' measurements are of the triple product, which includes segregation, and were compared with the route's top over the guest in the perfect crystal. The median of three of our higher-energy boundaries stood for a polycrystal. Each was taken in its easiest direction, though a real polycrystal needs the harder ones too."], "members": [{"member": "Σ3 (112)[1-10] symmetric tilt boundary", "r²SCAN": -0.65, "PBEsol": -0.67, "RPBE": -0.61}, {"member": "Σ3 (110) twist boundary", "r²SCAN": -0.65, "PBEsol": -0.67, "RPBE": -0.61}, {"member": "Σ5 (310)[001] symmetric tilt boundary", "r²SCAN": -1.03, "PBEsol": -1.08, "RPBE": -1.0}, {"member": "Σ13 (510)[001] symmetric tilt boundary", "r²SCAN": -1.24, "PBEsol": -1.28, "RPBE": -1.19}, {"member": "Σ7 (321)[-111] symmetric tilt boundary", "r²SCAN": -1.01, "PBEsol": -1.02, "RPBE": -0.96}, {"member": "Σ13 (431)[-111] symmetric tilt boundary", "r²SCAN": -0.97, "PBEsol": -0.99, "RPBE": -0.92}, {"member": "Σ11 (332)[1-10] symmetric tilt boundary", "r²SCAN": -0.99, "PBEsol": -1.02, "RPBE": -0.94}, {"member": "Σ3 (111)[1-10] symmetric tilt boundary", "r²SCAN": -1.18, "PBEsol": -1.21, "RPBE": -1.11}, {"member": "Σ11 (113)[1-10] symmetric tilt boundary", "r²SCAN": -1.11, "PBEsol": -1.15, "RPBE": -1.06}, {"member": "Σ9 (114)[1-10] symmetric tilt boundary", "r²SCAN": -1.07, "PBEsol": -1.12, "RPBE": -1.02}, {"member": "Σ19 (116)[1-10] symmetric tilt boundary", "r²SCAN": -1.16, "PBEsol": -1.13, "RPBE": -1.07}, {"member": "Σ17 (530)[001] symmetric tilt boundary", "r²SCAN": -1.0, "PBEsol": -1.05, "RPBE": -0.97}, {"member": "Σ5 (210)[001] symmetric tilt boundary", "r²SCAN": -1.02, "PBEsol": -1.05, "RPBE": -0.97}, {"member": "Σ9 (221)[1-10] symmetric tilt boundary", "r²SCAN": -0.96, "PBEsol": -0.99, "RPBE": -0.91}, {"member": "Σ5 (001) twist boundary", "r²SCAN": -1.09, "PBEsol": -1.16, "RPBE": -1.04}], "agreement": {"margin": 0.05, "all methods": {"on_each_member's_sign": {"agree": 15, "disagree": 0}, "on_each_pair's_order": {"agree": 72, "disagree": 0, "too_close_to_tell": 33}}, "PBEsol against r²SCAN": {"on_each_member's_sign": {"agree": 15, "disagree": 0}, "on_each_pair's_order": {"agree": 75, "disagree": 0, "too_close_to_tell": 30}, "mean_difference": -0.0307, "mean_absolute_difference_as_percent_of_the_mean_size": 3.4, "mean_absolute_difference_in_changes_between_members_as_percent_of_their_mean_size": 13.8}, "RPBE against r²SCAN": {"on_each_member's_sign": {"agree": 15, "disagree": 0}, "on_each_pair's_order": {"agree": 74, "disagree": 0, "too_close_to_tell": 31}, "mean_difference": 0.05, "mean_absolute_difference_as_percent_of_the_mean_size": 5.0, "mean_absolute_difference_in_changes_between_members_as_percent_of_their_mean_size": 8.0}}}, {"quantity": "activation energy in the easiest direction less the perfect crystal's, in eV", "methods_and_checks": ["r²SCAN forms and saddles in the DFT code, from a learned potential's search, with the other methods as single points on those structures, scaled to their own lattices. They're at 0 K, with one defect in a small periodic cell. Each activation energy counts from the lowest state in its own cell, so a boundary that binds the mover can have a higher one than the crystal and still carry more. H, B, C, N and O were made to travel only as interstitials. This sort missed its lab check, of activation energies in metals. Differences between guests in one metal were off by 0.41 eV, or 148% of their measured size. Differences between metals' self-diffusion were off by 0.50 eV, or 54% of their measured size. Most guests' measurements are of the triple product, which includes segregation, and were compared with the route's top over the guest in the perfect crystal. The median of three of our higher-energy boundaries stood for a polycrystal. Each was taken in its easiest direction, though a real polycrystal needs the harder ones too."], "members": [{"member": "Σ3 (112)[1-10] symmetric tilt boundary", "r²SCAN": 0.32, "PBEsol": 0.35, "RPBE": 0.29}, {"member": "Σ3 (110) twist boundary", "r²SCAN": 0.27, "PBEsol": 0.3, "RPBE": 0.25}, {"member": "Σ5 (310)[001] symmetric tilt boundary", "r²SCAN": 0.15, "PBEsol": 0.21, "RPBE": 0.15}, {"member": "Σ13 (510)[001] symmetric tilt boundary", "r²SCAN": -0.02, "PBEsol": 0.09, "RPBE": 0.01}, {"member": "Σ7 (321)[-111] symmetric tilt boundary", "r²SCAN": -0.02, "PBEsol": -0.01, "RPBE": -0.02}, {"member": "Σ13 (431)[-111] symmetric tilt boundary", "r²SCAN": 0.07, "PBEsol": 0.08, "RPBE": 0.06}, {"member": "Σ11 (332)[1-10] symmetric tilt boundary", "r²SCAN": 0.11, "PBEsol": 0.09, "RPBE": 0.09}, {"member": "Σ3 (111)[1-10] symmetric tilt boundary", "r²SCAN": 0.46, "PBEsol": 0.61, "RPBE": 0.45}, {"member": "Σ11 (113)[1-10] symmetric tilt boundary", "r²SCAN": 0.08, "PBEsol": 0.08, "RPBE": 0.09}, {"member": "Σ9 (114)[1-10] symmetric tilt boundary", "r²SCAN": 0.02, "PBEsol": 0.07, "RPBE": 0.03}, {"member": "Σ19 (116)[1-10] symmetric tilt boundary", "r²SCAN": 0.01, "PBEsol": -0.05, "RPBE": -0.02}, {"member": "Σ17 (530)[001] symmetric tilt boundary", "r²SCAN": -0.03, "PBEsol": 0.05, "RPBE": -0.01}, {"member": "Σ5 (210)[001] symmetric tilt boundary", "r²SCAN": 0.0, "PBEsol": 0.01, "RPBE": -0.01}, {"member": "Σ9 (221)[1-10] symmetric tilt boundary", "r²SCAN": 0.23, "PBEsol": 0.24, "RPBE": 0.19}, {"member": "Σ5 (001) twist boundary", "r²SCAN": 0.18, "PBEsol": 0.29, "RPBE": 0.19}], "agreement": {"margin": 0.05, "all methods": {"on_each_member's_sign": {"agree": 9, "disagree": 0, "too_close_to_tell": 6}, "on_each_pair's_order": {"agree": 71, "disagree": 0, "too_close_to_tell": 34}}, "PBEsol against r²SCAN": {"on_each_member's_sign": {"agree": 9, "disagree": 0, "too_close_to_tell": 6}, "on_each_pair's_order": {"agree": 71, "disagree": 0, "too_close_to_tell": 34}, "mean_difference": 0.0387, "mean_absolute_difference_as_percent_of_the_mean_size": 37.6, "mean_absolute_difference_in_changes_between_members_as_percent_of_their_mean_size": 38.5}, "RPBE against r²SCAN": {"on_each_member's_sign": {"agree": 9, "disagree": 0, "too_close_to_tell": 6}, "on_each_pair's_order": {"agree": 79, "disagree": 0, "too_close_to_tell": 26}, "mean_difference": -0.006, "mean_absolute_difference_as_percent_of_the_mean_size": 12.7, "mean_absolute_difference_in_changes_between_members_as_percent_of_their_mean_size": 14.2}}}, {"quantity": "activation energy of that mover's dilute flux in the easiest direction less the perfect crystal's, in eV (with the segregation energy counted)", "methods_and_checks": ["r²SCAN forms and saddles in the DFT code, from a learned potential's search, with the other methods as single points on those structures, scaled to their own lattices. They're at 0 K, with one defect in a small periodic cell. Each activation energy counts from the lowest state in its own cell, so a boundary that binds the mover can have a higher one than the crystal and still carry more. H, B, C, N and O were made to travel only as interstitials. This sort missed its lab check, of activation energies in metals. Differences between guests in one metal were off by 0.41 eV, or 148% of their measured size. Differences between metals' self-diffusion were off by 0.50 eV, or 54% of their measured size. Most guests' measurements are of the triple product, which includes segregation, and were compared with the route's top over the guest in the perfect crystal. The median of three of our higher-energy boundaries stood for a polycrystal. Each was taken in its easiest direction, though a real polycrystal needs the harder ones too."], "members": [{"member": "Σ3 (112)[1-10] symmetric tilt boundary", "r²SCAN": -0.33, "PBEsol": -0.33, "RPBE": -0.31}, {"member": "Σ3 (110) twist boundary", "r²SCAN": -0.38, "PBEsol": -0.37, "RPBE": -0.36}, {"member": "Σ5 (310)[001] symmetric tilt boundary", "r²SCAN": -0.89, "PBEsol": -0.87, "RPBE": -0.85}, {"member": "Σ13 (510)[001] symmetric tilt boundary", "r²SCAN": -1.26, "PBEsol": -1.19, "RPBE": -1.18}, {"member": "Σ7 (321)[-111] symmetric tilt boundary", "r²SCAN": -1.03, "PBEsol": -1.03, "RPBE": -0.97}, {"member": "Σ13 (431)[-111] symmetric tilt boundary", "r²SCAN": -0.9, "PBEsol": -0.9, "RPBE": -0.85}, {"member": "Σ11 (332)[1-10] symmetric tilt boundary", "r²SCAN": -0.89, "PBEsol": -0.93, "RPBE": -0.86}, {"member": "Σ3 (111)[1-10] symmetric tilt boundary", "r²SCAN": -0.71, "PBEsol": -0.6, "RPBE": -0.65}, {"member": "Σ11 (113)[1-10] symmetric tilt boundary", "r²SCAN": -1.03, "PBEsol": -1.07, "RPBE": -0.98}, {"member": "Σ9 (114)[1-10] symmetric tilt boundary", "r²SCAN": -1.05, "PBEsol": -1.05, "RPBE": -0.99}, {"member": "Σ19 (116)[1-10] symmetric tilt boundary", "r²SCAN": -1.15, "PBEsol": -1.18, "RPBE": -1.09}, {"member": "Σ17 (530)[001] symmetric tilt boundary", "r²SCAN": -1.03, "PBEsol": -1.0, "RPBE": -0.98}, {"member": "Σ5 (210)[001] symmetric tilt boundary", "r²SCAN": -1.03, "PBEsol": -1.04, "RPBE": -0.98}, {"member": "Σ9 (221)[1-10] symmetric tilt boundary", "r²SCAN": -0.73, "PBEsol": -0.75, "RPBE": -0.72}, {"member": "Σ5 (001) twist boundary", "r²SCAN": -0.91, "PBEsol": -0.87, "RPBE": -0.85}], "agreement": {"margin": 0.05, "all methods": {"on_each_member's_sign": {"agree": 15, "disagree": 0}, "on_each_pair's_order": {"agree": 86, "disagree": 0, "too_close_to_tell": 19}}, "PBEsol against r²SCAN": {"on_each_member's_sign": {"agree": 15, "disagree": 0}, "on_each_pair's_order": {"agree": 86, "disagree": 0, "too_close_to_tell": 19}, "mean_difference": 0.00933, "mean_absolute_difference_as_percent_of_the_mean_size": 3.2, "mean_absolute_difference_in_changes_between_members_as_percent_of_their_mean_size": 15.9}, "RPBE against r²SCAN": {"on_each_member's_sign": {"agree": 15, "disagree": 0}, "on_each_pair's_order": {"agree": 87, "disagree": 0, "too_close_to_tell": 18}, "mean_difference": 0.0467, "mean_absolute_difference_as_percent_of_the_mean_size": 5.3, "mean_absolute_difference_in_changes_between_members_as_percent_of_their_mean_size": 7.6}}}]}